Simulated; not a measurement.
{"property": "local vibrational modes of a defect", "host": "wurtzite AlN", "formula": "AlN", "defect": "C on a site of N paired with Sc on a site of Al", "symbol": "C_N–Sc_Al", "charge": "+3", "space_group_of_the_host": "P6_3mc", "series": ["Local modes of C on a site of N paired with another defect, in wurtzite AlN", "Local modes of C_N–Sc_Al in wurtzite AlN, by charge", "Local modes of C_N–Sc_Al(+3) across hosts"], "method": "Every value is calculated by DFT, and not measured, in the plane-wave PAW program VASP 6.6.1, and is in the meta-GGA r²SCAN unless it's under another method's name. The cell has 72 sites, on the lattice of r²SCAN in our DFT code, with one mean-value k-point, a cutoff of 500 eV and the PAW files Al, C_GW_new, N_GW_new and Sc_sv_GW. Its charge has a uniform background, and its forces no correction for that. Each run began with a rough one in PBEsol, from neutral atoms, whose mismatch in charge can set off a BRMIX warning there. The form and spin that it starts from were the lowest at this charge in HSE06, in a search of many sites, shapes and spins in our DFT code, on an earlier build, in which this charge is stable for some Fermi levels. That leaves out states whose carrier spreads into the host's bands. Such a search misses a lower form in about 4% of cases. r²SCAN relaxed that start, and moved the light atom (C#1) by ±0.02 Å along three axes. The other force constants began as the perfect supercell's in r²SCAN, with guessed springs for new bonds. Those that a local mode needs were then calculated, by further moves along it, until at least 95% of it lay along calculated moves. That analysis is by our own code. To compare methods, the screened hybrid HSE06 and the GGAs PBEsol and RPBE were each set to relax the defect in that cell, and to move it there along the highest of those modes, up to three (only the highest of a degenerate set), allowing for a small change in their shape. All keep that one lattice. Each method's own would change its values. There is no dispersion term, spin–orbit coupling, temperature or zero-point expansion of the lattice.", "lab_check": "For modes of heavier atoms, r²SCAN passed a check against 45 measured lines in semiconductors, with none in an oxide. It found no mode for one. Its harmonic values of the rest were 2.0% off on average and 9% at worst, and its changes between defects in one host were 8% off, with the right sign in 269 of the 270 that were over 3%. HSE06 was about 2% off, and PBEsol and RPBE 3 to 4% too low. Over both H and heavier atoms, 45 isotope shifts were 4.6% off. Most of the measured lines were read in abstracts, reviews and tables, and no mode in a gap of the host's bands was among them.", "known_error": "In 95 defects in oxides, nitrides and other crystals with wide gaps, a cell of about twice this size changed local modes by 0.5% on average and 2.6% at most, but for one that relaxed otherwise. A 2×2×2 k-mesh changed those of about 120 defects by 0.2% on average and 3% at most. Harder PAW files at 950 eV changed 115 defects' modes by 0.5% on average and 7% at most. Moving every atom changed three defects' by at most 0.2%. A mode near a band's edge can count as local in one cell and not in another, and one can be missed if it's weakly localised, above all in a gap, or if it lies mostly on a displaced neighbour. Under 1,000 cm⁻¹ HSE06's values, which come from its forces, are now and then rough. ", "definitions": "A local mode here lies outside the perfect crystal's phonon bands (over 1% above their top, or in a gap and 2.5% clear of them), and has at least 30% of its kinetic energy on the light atoms and their neighbours. The defect's other atoms may have modes of their own, which are given apart, and only where they were calculated and lie over 2% above the bands. The point group is that of the atoms within about 3 Å of the defect, to 0.05 Å. Modes that it makes degenerate are given as one, at their mean, since the cell's shape and its k-points can split them, and can lower the point group too. Wavenumbers are harmonic unless they're called anharmonic, and are for each element's commonest isotope. Whether a mode shows in infrared absorption or Raman scattering isn't calculated. A light atom's force constants and own wavenumbers are with every other atom held, along its three principal axes, and aren't lines of a spectrum. Its quartiles are those of the wavenumbers among which its kinetic energy along that axis is shared once all atoms move. Inside the host's bands these are rough, since they rest mostly on the perfect crystal's force constants, and are no sharp lines. A small v is a vacancy.", "notes": ["In the search this charge was not stable in r²SCAN, so it may not occur in equilibrium."], "structure_in_r²SCAN": {"shape": "One C lies between the sites, with 1 N at 1.38 Å, 2 Al at 2.00 Å and 1 Sc at 2.38 Å. One Sc lies on a 4-fold site of Al, with 3 N at 2.01 to 2.10 Å and 1 C at 2.38 Å. A 4-fold site of N is empty, 1.01 Å from the C and 1.69 Å from the Sc. Those two atoms are 2.38 Å apart. Of the host's other atoms, these have drawn apart: Al–N from 1.90 to 3.13 Å.", "point_group": "C1", "atoms_Å": {"C#1": "0.000 0.000 0.000", "N#2": "-0.015 -0.794 -1.130", "Al#3": "0.007 0.957 -1.752", "Al#4": "0.002 -1.362 1.461", "Sc#5": "1.418 1.549 1.118"}, "largest_force_left_eV/Å": 0.008}, "electrons_in_r²SCAN": {"net_spin_μB": 0, "least_gap_within_one_spin_at_the_k_point_eV": 1.06, "energies_of_other_net_spins_above_it_unrelaxed_eV": {"2 μB": 0.35}}, "top_of_the_host's_phonon_bands_in_r²SCAN": "898 cm⁻¹, from the force constants of a perfect cell of 160 sites. Those lack the long-range field of the longest longitudinal optical waves, which may lie higher, or in a gap. Without that field a gap among the optical bands can also close, and a mode in it then isn't listed.", "local_modes": [{"r²SCAN_wavenumber_cm⁻¹": 1154, "degeneracy": 1, "lies": "28% above the host's phonon bands", "motion": "It mainly stretches N#2–C#1.", "shares_of_its_kinetic_energy": {"C#1": 0.56, "N#2": 0.41}, "moves_for_a_longest_of_1": {"C#1": "0.07 0.53 0.85", "N#2": "-0.02 -0.51 -0.60", "Al#3": "0.00 0.09 -0.04"}, "changes_of_bonds_with_those_moves": {"C#1–N#2": 1.79, "C#1–Al#3": 0.56, "C#1–Al#4": -0.27, "C#1–Sc#5": -0.8}, "direction_of_C#1's_move": "32° from the c axis", "isotopes_in_r²SCAN": [{"change": "¹³C in place of ¹²C at C#1", "wavenumber_cm⁻¹": 1129, "shift_cm⁻¹": -25.3}, {"change": "¹⁵N in place of ¹⁴N at N#2", "wavenumber_cm⁻¹": 1138, "shift_cm⁻¹": -15.9}], "by_method_cm⁻¹": {"r²SCAN": 1154, "HSE06": 1239, "PBEsol": 1158, "RPBE": 1118}, "methods'_range_as_%_of_their_mean": 10.4}], "light_atoms_in_r²SCAN": [{"atom": "C#1", "neighbours_Å": {"N#2": 1.381, "Al#3": 1.997, "Al#4": 1.997, "Sc#5": 2.379}, "principal_axes": [{"axis": "0.10 0.47 0.88", "force_constant_eV/Å²": 35.9, "own_wavenumber_cm⁻¹": 902, "quartiles_cm⁻¹": [340, 1150, 1150]}, {"axis": "0.08 0.87 -0.48", "force_constant_eV/Å²": 19.7, "own_wavenumber_cm⁻¹": 669, "quartiles_cm⁻¹": [630, 750, 750]}, {"axis": "0.99 -0.12 -0.05", "force_constant_eV/Å²": 8.06, "own_wavenumber_cm⁻¹": 428, "quartiles_cm⁻¹": [370, 440, 470]}]}], "bonds_by_method_Å": {"C#1–N#2": {"r²SCAN": 1.381, "HSE06": 1.364, "PBEsol": 1.377, "RPBE": 1.391}}, "host_crystal": {"primitive_cell_Å": ["3.1071 0.0000 0.0000", "-1.5536 2.6908 0.0000", "0.0000 0.0000 4.9789"], "supercell_matrices": {"72 sites": [[-3, -1, -1], [3, 1, -1], [0, -3, 1]]}}, "run_times": ["r²SCAN relaxation, force constants and local modes, in VASP, in the small cell (72 atoms): 1,266 s on 16 vCPUs (AMD EPYC).", "HSE06 relaxation and displacements, in VASP, in the small cell (72 atoms): 999 s on 16 vCPUs (AMD EPYC).", "PBEsol relaxation and displacements, in VASP, in the small cell (72 atoms): 144 s on 16 vCPUs (AMD EPYC).", "RPBE relaxation and displacements, in VASP, in the small cell (72 atoms): 113 s on 16 vCPUs (Intel Xeon).", "r²SCAN single point at another spin, in VASP, in the small cell (72 atoms): 72 s on 16 vCPUs (AMD EPYC)."]}